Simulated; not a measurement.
{"material": "R3m ZrCl₂(0001) on P2₁/c NdS₂(100)", "family": "junctions of semiconductors and insulators", "design": {"substrate": "NdS2", "film": "ZrCl2", "fit": 1}, "method": "One abrupt interface between two stoichiometric slabs in vacuum, at 0 K, with the film strained to the substrate. Indices are on the axes of each space group's standard setting. Each crystal was relaxed beforehand in r²SCAN+rVV10 in VASP. The learned potential PET-MAD ranked its faces and endings, and with D3 chose the arrangement, and but for magnetic metals and some other magnets set the film's thinning and inner displacements and each slab's far face, which DFT holds as they are. r²SCAN+rVV10 in our DFT code (PAW, 480 eV, dipole correction) relaxed up to 6 Å on each side of the interface, and the same atoms of each slab alone, for up to three pairs of endings. The values are those of the pair with the highest work of separation less the cost of its two cuts, which is the potential's less what the bare slabs gain in DFT. Band edges are those of the unstrained bulk crystals in HSE06, plus any spin–orbit shift from r²SCAN in VASP, lined up by the atoms' potentials in each slab's middle, and followed to the interface along any field there.", "check_against_measurements": {"summary": "The valence offsets were compared with published measurements on 103 pairs, whatever face was measured, and the conduction offsets on 40, many of them derived from measured gaps. They were 0.91 and 0.93 eV off (root mean square). Half of the valence offsets were within 0.38 eV, but 19 missed by over 1 eV, and the worst by 3.9 eV. Sorted afterwards, those with a face that is said to be made neutral by a partly filled plane, or with a warning of a field, did no better than predicting no change, and those with a gap of over 6 eV were about 1.2 eV off. The work and the dipole are unchecked. About a fifth of the library was added after this comparison: most of its magnets, ordered alloys and semimetals, every crystal of over 24 atoms, and those with Pr, Nd or a noble gas.", "properties": {"valence offset": {"bar": "missed, with a mean error in a change of 0.92 eV, against a bar of 0.35 and 1.76 for predicting no change", "least_change_taken_as_resolved": "0.95 eV"}, "conduction offset": {"bar": "missed, with a mean error in a change of 0.70 eV, against a bar of 0.35 and 1.42 for predicting no change", "least_change_taken_as_resolved": "0.95 eV"}}}, "known_limit": "Our DFT code often warns that a k-mesh, which is shifted off Γ, lacks the crystal's symmetry. For 107 bulk crystals with that warning, the HSE06 gaps were within 0.1 eV of VASP's. Its effect on the slabs is untested.", "warnings": ["The 4f electrons of Nd are held in the core, as for a trivalent atom, by pslibrary's PAW files with an added f projector that was set by agreement with VASP.", "In real NdS₂, 4f levels can lie inside this gap, which may then be narrower, and neither code has them.", "Nothing tests how far the two crystals would react in time, or whether this interface could be grown. Other faces, endings or oxygen contents can give very different values."], "caution": "Some of these results are doubtful; see the notes after them.", "substrate": {"formula": "NdS2", "space_group": "P2_1/c", "lattice_lengths_A": [8.099, 4.035, 8.038], "face": "(100)", "cells_in_the_ending": 1, "outer_planes_before_relaxing": "S₂, Nd₂ at 0.7 Å, S₄ at 3.0 Å", "on_the_relaxed_bare_face": "each element's outermost atom lies at a depth of 0.0 Å for S and 0.8 Å for Nd", "hse06_gap_eV": 1.02, "r2scan_rvv10_gap_without_spin_orbit_coupling_eV": 0.57, "spin_orbit_coupling_included": true, "bare_ionisation_energy_eV": 6.01, "bare_electron_affinity_eV": 4.99}, "film": {"formula": "ZrCl2", "space_group": "R3m", "lattice_lengths_A": [3.389, 3.389, 19.423], "face": "(0001)", "cells_in_the_ending": 1, "outer_planes_before_relaxing": "Cl, Zr at 1.7 Å", "on_the_relaxed_bare_face": "each element's outermost atom lies at a depth of 0.0 Å for Cl and 1.7 Å for Zr", "note": "The lattice lengths are the unstrained crystal's, and the bare levels the strained film's.", "hse06_gap_eV": 1.37, "r2scan_rvv10_gap_without_spin_orbit_coupling_eV": 1.02, "spin_orbit_coupling_included": true, "bare_ionisation_energy_eV": 4.32, "bare_electron_affinity_eV": 2.95}, "fit": "10 cells of ZrCl₂(0001) on 3 of NdS₂(100), with [41-50] along [011], in 97.3 Å² and 228 atoms; the film is strained by +0.8% and −3.0% in the plane and +0.9% along its normal", "values": {"valence_offset_eV": 1.06, "conduction_offset_eV": 1.41, "work_of_separation_J_per_m2": 0.26, "shortest_distance_across_A": 3.58, "interface_dipole_eV": -0.63, "alignment": "a broken gap (type III), with the lower conduction edge in NdS₂ and the higher valence edge in ZrCl₂"}, "standard_errors": {"valence_offset_eV": 0.2, "conduction_offset_eV": 0.2, "interface_dipole_eV": 0.2}, "definitions": {"valence_offset_eV": "The film's valence edge less the substrate's.", "conduction_offset_eV": "The film's conduction edge less the substrate's.", "work_of_separation_J_per_m2": "The energy to part the interface into two relaxed slabs, with the film still strained.", "shortest_distance_across_A": "The shortest distance between an atom of the substrate and one of the film.", "interface_dipole_eV": "How far joining raises the film's levels against the substrate's, from where a common vacuum level puts them.", "standard_errors": "Rough allowances for tied endings, a field in a slab, charge in r²SCAN's bands or a semimetal's gap on the k-mesh. They aren't statistical, and leave out the method's own error."}, "search": ["the learned potential PET-MAD, with D3's dispersion, relaxed 32 placings, and has a work of separation of 0.25 J/m² for this one", "NdS₂ ends, before relaxing and in one cell of its face, in S₂, Nd₂ at 0.7 Å, S₄ at 3.0 Å", "ZrCl₂ ends, before relaxing and in one cell of its face, in Cl, Zr at 1.7 Å", "the potential has no spin, and was given La in place of Nd"], "other_endings": [], "bonding": "shortest distance across 3.58 Å (Cl–S, the film's atom first); contacts within 1.17 times their covalent radii and 0.7 Å of both atoms' shortest: none", "structure": {"cell_A": [[4.035, 8.038, 0.0], [-8.07, 8.038, 0.0], [0.0, 0.0, 64.0]], "symbols": "S S Nd Nd S S S S Nd Nd S S S S Nd Nd S S S S Nd Nd S S S S Nd Nd S S S S Nd Nd S S S S Nd Nd S S S S Nd Nd S S S S Nd Nd S S S S Nd Nd S S S S Nd Nd S S S S Nd Nd S S S S Nd Nd S S S S Nd Nd S S S S Nd Nd S S S S Nd Nd S S S S Nd Nd S S S S Nd Nd S S Cl Zr Cl Cl Zr Cl Cl Zr Cl Cl Zr Cl Cl Zr Cl Cl Zr Cl Cl Zr Cl Cl Zr Cl Cl Zr Cl Cl Zr Cl Cl Zr Cl Cl Zr Cl Cl Zr Cl Cl Zr Cl Cl Zr Cl Cl Zr Cl Cl Zr Cl Cl Zr Cl Cl Zr Cl Cl Zr Cl Cl Zr Cl Cl Zr Cl Cl Zr Cl Cl Zr Cl Cl Zr Cl Cl Zr Cl Cl Zr Cl Cl Zr Cl Cl Zr Cl Cl Zr Cl Cl Zr Cl Cl Zr Cl Cl Zr Cl Cl Zr Cl Cl Zr Cl Cl Zr Cl Cl Zr Cl Cl Zr Cl Cl Zr Cl Cl Zr Cl", "substrate_atoms": 108, "positions_from_the_learned_potential_A": [[-2.96, 9.05, 7.61], [-3.09, 13.07, 7.62], [-0.83, 11.01, 8.45], [-5.22, 6.99, 8.45], [-2.64, 11.2, 10.69], [-3.42, 15.22, 10.69], [-1.39, 12.91, 10.73], [-0.62, 8.89, 10.73], [-3.18, 13.09, 13.0], [-2.87, 9.07, 13.0], [-5.09, 7.02, 13.74], [-0.96, 11.04, 13.74], [-2.98, 9.04, 15.89], [-3.07, 13.06, 15.89], [-0.85, 11.01, 16.64], [-5.2, 6.99, 16.64], [-2.64, 11.19, 18.85], [-3.41, 15.21, 18.85], [-1.39, 12.91, 18.89], [-0.63, 8.9, 18.89], [-3.18, 13.09, 21.1], [-2.87, 9.08, 21.1], [-5.09, 7.03, 21.84], [-0.96, 11.05, 21.84], [-2.98, 9.04, 23.99], [-3.07, 13.06, 23.99], [-0.85, 11.01, 24.73], [-5.2, 6.99, 24.73], [-2.64, 11.2, 27.01], [-3.41, 15.22, 27.01], [-1.4, 12.91, 27.05], [-0.62, 8.89, 27.05], [-3.2, 13.11, 29.28], [-2.85, 9.09, 29.27], [-5.13, 7.01, 30.14], [-0.93, 11.04, 30.13], [-7.0, 9.05, 7.61], [0.94, 5.04, 7.62], [-4.87, 11.01, 8.45], [2.85, 6.99, 8.45], [1.4, 3.16, 10.69], [0.62, 7.18, 10.69], [-5.43, 12.91, 10.73], [-4.66, 8.89, 10.73], [0.85, 5.05, 13.0], [-6.9, 9.07, 13.0], [2.98, 7.02, 13.74], [-5.0, 11.04, 13.74], [-7.02, 9.04, 15.89], [0.96, 5.02, 15.89], [-4.89, 11.01, 16.64], [2.87, 6.99, 16.64], [1.39, 3.15, 18.85], [0.63, 7.17, 18.85], [-5.43, 12.91, 18.89], [-4.66, 8.9, 18.89], [0.85, 5.06, 21.1], [-6.9, 9.08, 21.1], [2.98, 7.03, 21.84], [-5.0, 11.05, 21.84], [-7.02, 9.04, 23.99], [0.96, 5.02, 23.99], [-4.89, 11.01, 24.73], [2.87, 6.99, 24.73], [1.4, 3.16, 27.01], [0.62, 7.18, 27.01], [-5.43, 12.91, 27.05], [-4.66, 8.89, 27.05], [0.84, 5.07, 29.27], [-6.89, 9.09, 29.28], [2.95, 7.02, 30.13], [-4.95, 11.02, 30.13], [1.08, 9.05, 7.61], [-3.09, 5.04, 7.62], [-0.83, 2.97, 8.45], [-1.18, 6.99, 8.45], [-2.64, 3.16, 10.69], [-3.42, 7.18, 10.69], [-1.39, 4.87, 10.73], [-0.62, 0.85, 10.73], [-3.18, 5.05, 13.0], [1.17, 9.07, 13.0], [-1.05, 7.02, 13.74], [-0.96, 3.01, 13.74], [1.05, 9.04, 15.89], [-3.07, 5.02, 15.89], [-0.85, 2.97, 16.64], [-1.17, 6.99, 16.64], [-2.64, 3.15, 18.85], [-3.41, 7.17, 18.85], [-1.39, 4.88, 18.89], [-0.63, 0.86, 18.89], [-3.18, 5.06, 21.1], [1.17, 9.08, 21.1], [-1.05, 7.03, 21.84], [-0.96, 3.01, 21.84], [1.05, 9.04, 23.99], [-3.07, 5.02, 23.99], [-0.85, 2.98, 24.73], [-1.17, 6.99, 24.73], [-2.64, 3.16, 27.01], [-3.41, 7.18, 27.01], [-1.4, 4.87, 27.05], [-0.62, 0.86, 27.05], [-3.2, 5.07, 29.28], [1.18, 9.09, 29.28], [-1.08, 7.01, 30.13], [-0.93, 3.0, 30.13], [-1.05, 4.59, 56.39], [-1.6, 2.72, 54.65], [-1.05, 4.59, 52.93], [-1.61, 2.73, 49.9], [-2.97, 4.08, 48.18], [-2.42, 5.95, 46.45], [-2.96, 4.07, 43.37], [-1.09, 4.62, 41.64], [-2.96, 4.07, 39.91], [-1.11, 4.64, 36.9], [-1.65, 2.77, 35.17], [-1.11, 4.65, 33.44], [-0.24, 1.38, 56.39], [3.24, 7.55, 54.65], [-0.24, 1.37, 52.93], [3.23, 7.56, 49.9], [1.87, 8.9, 48.18], [-1.61, 2.73, 46.45], [1.89, 8.9, 43.37], [-0.28, 1.4, 41.64], [1.89, 8.89, 39.91], [-0.3, 1.42, 36.9], [3.19, 7.6, 35.16], [-0.3, 1.42, 33.43], [1.37, 7.0, 56.39], [0.82, 5.14, 54.65], [1.37, 7.0, 52.93], [0.81, 5.14, 49.9], [-0.55, 6.49, 48.18], [0.0, 8.36, 46.45], [-0.54, 6.48, 43.37], [1.34, 7.03, 41.64], [-0.53, 6.48, 39.91], [1.32, 7.05, 36.9], [0.76, 5.19, 35.17], [1.31, 7.06, 33.45], [-5.09, 8.61, 56.39], [-5.64, 6.74, 54.65], [-5.09, 8.61, 52.93], [-5.65, 6.75, 49.9], [-7.0, 8.1, 48.18], [-6.45, 9.96, 46.45], [-6.99, 8.09, 43.37], [-5.12, 8.64, 41.64], [-6.99, 8.09, 39.91], [-5.15, 8.66, 36.9], [-5.69, 6.79, 35.16], [-5.14, 8.67, 33.44], [-3.47, 14.24, 56.39], [-4.02, 12.37, 54.65], [-3.47, 14.24, 52.93], [-4.03, 12.38, 49.9], [2.68, 5.69, 48.18], [3.23, 7.55, 46.45], [2.69, 5.68, 43.37], [-3.51, 14.26, 41.64], [2.69, 5.68, 39.91], [-3.53, 14.29, 36.9], [-4.08, 12.43, 35.17], [-3.52, 14.28, 33.42], [-5.89, 11.83, 56.39], [-6.44, 9.96, 54.65], [-5.89, 11.82, 52.93], [-6.45, 9.97, 49.9], [0.26, 3.28, 48.18], [0.81, 5.14, 46.45], [0.27, 3.27, 43.37], [-5.93, 11.85, 41.64], [0.27, 3.27, 39.91], [-5.95, 11.88, 36.9], [-6.5, 10.01, 35.17], [-5.96, 11.88, 33.45], [-4.28, 5.39, 56.39], [-0.8, 11.57, 54.65], [-4.28, 5.39, 52.93], [-0.8, 11.57, 49.9], [-2.16, 12.92, 48.18], [-5.65, 6.75, 46.45], [-2.15, 12.91, 43.37], [-4.31, 5.42, 41.64], [-2.15, 12.91, 39.91], [-4.34, 5.44, 36.9], [-0.85, 11.62, 35.16], [-4.33, 5.44, 33.43], [-2.67, 11.02, 56.39], [-3.22, 9.15, 54.65], [-2.67, 11.02, 52.93], [-3.23, 9.16, 49.9], [-4.58, 10.51, 48.18], [-4.03, 12.38, 46.45], [-4.57, 10.5, 43.37], [-2.7, 11.05, 41.64], [-4.57, 10.5, 39.91], [-2.72, 11.08, 36.9], [-3.28, 9.21, 35.17], [-2.72, 11.07, 33.44], [0.56, 10.22, 56.39], [0.01, 8.35, 54.65], [0.56, 10.22, 52.93], [0.0, 8.36, 49.9], [-1.35, 9.71, 48.18], [-0.8, 11.57, 46.45], [-1.34, 9.7, 43.37], [0.53, 10.24, 41.64], [-1.34, 9.7, 39.91], [0.51, 10.27, 36.9], [-0.05, 8.41, 35.17], [0.52, 10.26, 33.44], [-1.86, 7.81, 56.39], [-2.41, 5.94, 54.65], [-1.86, 7.81, 52.93], [-2.42, 5.95, 49.9], [-3.78, 7.3, 48.18], [-3.22, 9.16, 46.45], [-3.76, 7.29, 43.37], [-1.89, 7.83, 41.64], [-3.76, 7.29, 39.91], [-1.92, 7.86, 36.9], [-2.47, 5.99, 35.17], [-1.92, 7.87, 33.45]], "relaxed_positions_A": [[-2.96, 9.05, 7.61], [-3.09, 13.07, 7.62], [-0.83, 11.01, 8.45], [-5.22, 6.99, 8.45], [-2.64, 11.2, 10.69], [-3.42, 15.22, 10.69], [-1.39, 12.91, 10.73], [-0.62, 8.89, 10.73], [-3.18, 13.09, 13.0], [-2.87, 9.07, 13.0], [-5.09, 7.02, 13.74], [-0.96, 11.04, 13.74], [-2.98, 9.04, 15.89], [-3.07, 13.06, 15.89], [-0.85, 11.01, 16.64], [-5.2, 6.99, 16.64], [-2.64, 11.19, 18.85], [-3.41, 15.21, 18.85], [-1.39, 12.91, 18.89], [-0.63, 8.9, 18.89], [-3.18, 13.09, 21.1], [-2.87, 9.08, 21.1], [-5.09, 7.03, 21.84], [-0.96, 11.05, 21.84], [-2.98, 9.04, 23.99], [-3.07, 13.06, 23.99], [-0.85, 11.01, 24.73], [-5.2, 6.99, 24.73], [-2.65, 11.18, 26.96], [-3.4, 15.2, 26.96], [-1.39, 12.92, 27.0], [-0.61, 8.9, 27.0], [-3.22, 13.12, 29.18], [-2.82, 9.1, 29.18], [-5.14, 7.0, 30.03], [-0.92, 11.03, 30.03], [-7.0, 9.05, 7.61], [0.94, 5.04, 7.62], [-4.87, 11.01, 8.45], [2.85, 6.99, 8.45], [1.4, 3.16, 10.69], [0.62, 7.18, 10.69], [-5.43, 12.91, 10.73], [-4.66, 8.89, 10.73], [0.85, 5.05, 13.0], [-6.9, 9.07, 13.0], [2.98, 7.02, 13.74], [-5.0, 11.04, 13.74], [-7.02, 9.04, 15.89], [0.96, 5.02, 15.89], [-4.89, 11.01, 16.64], [2.87, 6.99, 16.64], [1.39, 3.15, 18.85], [0.63, 7.17, 18.85], [-5.43, 12.91, 18.89], [-4.66, 8.9, 18.89], [0.85, 5.06, 21.1], [-6.9, 9.08, 21.1], [2.98, 7.03, 21.84], [-5.0, 11.05, 21.84], [-7.02, 9.04, 23.99], [0.96, 5.02, 23.99], [-4.89, 11.01, 24.73], [2.87, 6.99, 24.73], [1.38, 3.14, 26.96], [0.64, 7.16, 26.96], [-5.43, 12.92, 27.0], [-4.65, 8.9, 27.0], [0.81, 5.09, 29.18], [-6.85, 9.1, 29.18], [2.94, 7.01, 30.03], [-4.94, 11.01, 30.03], [1.08, 9.05, 7.61], [-3.09, 5.04, 7.62], [-0.83, 2.97, 8.45], [-1.18, 6.99, 8.45], [-2.64, 3.16, 10.69], [-3.42, 7.18, 10.69], [-1.39, 4.87, 10.73], [-0.62, 0.85, 10.73], [-3.18, 5.05, 13.0], [1.17, 9.07, 13.0], [-1.05, 7.02, 13.74], [-0.96, 3.01, 13.74], [1.05, 9.04, 15.89], [-3.07, 5.02, 15.89], [-0.85, 2.97, 16.64], [-1.17, 6.99, 16.64], [-2.64, 3.15, 18.85], [-3.41, 7.17, 18.85], [-1.39, 4.88, 18.89], [-0.63, 0.86, 18.89], [-3.18, 5.06, 21.1], [1.17, 9.08, 21.1], [-1.05, 7.03, 21.84], [-0.96, 3.01, 21.84], [1.05, 9.04, 23.99], [-3.07, 5.02, 23.99], [-0.85, 2.98, 24.73], [-1.17, 6.99, 24.73], [-2.65, 3.14, 26.96], [-3.4, 7.16, 26.96], [-1.39, 4.88, 27.0], [-0.62, 0.86, 27.0], [-3.23, 5.08, 29.18], [1.22, 9.11, 29.18], [-1.09, 7.0, 30.03], [-0.91, 2.99, 30.03], [-1.05, 4.59, 56.36], [-1.6, 2.72, 54.63], [-1.05, 4.59, 52.9], [-1.61, 2.73, 49.88], [-2.96, 4.08, 48.15], [-2.41, 5.95, 46.42], [-2.95, 4.07, 43.34], [-1.08, 4.62, 41.62], [-2.95, 4.07, 39.89], [-1.12, 4.64, 36.84], [-1.66, 2.78, 35.11], [-1.12, 4.65, 33.39], [-0.24, 1.38, 56.36], [3.25, 7.55, 54.63], [-0.24, 1.38, 52.9], [3.24, 7.56, 49.88], [1.88, 8.9, 48.15], [-1.6, 2.73, 46.42], [1.89, 8.9, 43.34], [-0.27, 1.4, 41.62], [1.89, 8.89, 39.89], [-0.31, 1.43, 36.84], [3.18, 7.6, 35.11], [-0.3, 1.43, 33.38], [1.38, 7.0, 56.36], [0.82, 5.14, 54.63], [1.38, 7.0, 52.9], [0.81, 5.14, 49.88], [-0.54, 6.49, 48.15], [0.01, 8.36, 46.42], [-0.53, 6.48, 43.34], [1.34, 7.03, 41.62], [-0.53, 6.48, 39.89], [1.31, 7.06, 36.84], [0.75, 5.19, 35.12], [1.3, 7.06, 33.39], [-5.08, 8.61, 56.36], [-5.63, 6.74, 54.63], [-5.08, 8.61, 52.9], [-5.64, 6.75, 49.88], [-7.0, 8.1, 48.15], [-6.45, 9.96, 46.42], [-6.99, 8.09, 43.34], [-5.12, 8.64, 41.62], [-6.99, 8.09, 39.89], [-5.15, 8.66, 36.84], [-5.7, 6.8, 35.11], [-5.15, 8.67, 33.39], [-3.47, 14.24, 56.36], [-4.02, 12.37, 54.63], [-3.47, 14.24, 52.9], [-4.03, 12.38, 49.88], [2.69, 5.69, 48.15], [3.24, 7.55, 46.42], [2.7, 5.68, 43.34], [-3.5, 14.26, 41.62], [2.7, 5.68, 39.89], [-3.53, 14.29, 36.84], [-4.09, 12.43, 35.11], [-3.53, 14.29, 33.37], [-5.89, 11.83, 56.36], [-6.44, 9.96, 54.63], [-5.89, 11.82, 52.9], [-6.45, 9.97, 49.88], [0.26, 3.28, 48.15], [0.82, 5.14, 46.42], [0.28, 3.27, 43.34], [-5.92, 11.85, 41.62], [0.28, 3.27, 39.89], [-5.96, 11.88, 36.84], [-6.51, 10.02, 35.11], [-5.96, 11.89, 33.39], [-4.27, 5.39, 56.36], [-0.79, 11.57, 54.63], [-4.27, 5.39, 52.9], [-0.8, 11.57, 49.88], [-2.16, 12.92, 48.15], [-5.64, 6.75, 46.42], [-2.14, 12.91, 43.34], [-4.31, 5.42, 41.62], [-2.14, 12.91, 39.89], [-4.34, 5.45, 36.84], [-0.86, 11.62, 35.11], [-4.34, 5.45, 33.38], [-2.66, 11.02, 56.36], [-3.21, 9.15, 54.63], [-2.66, 11.02, 52.9], [-3.22, 9.16, 49.88], [-4.58, 10.51, 48.15], [-4.03, 12.38, 46.42], [-4.57, 10.5, 43.34], [-2.69, 11.05, 41.62], [-4.56, 10.5, 39.89], [-2.73, 11.08, 36.84], [-3.28, 9.22, 35.12], [-2.73, 11.08, 33.38], [0.57, 10.22, 56.36], [0.02, 8.35, 54.63], [0.57, 10.22, 52.9], [0.01, 8.36, 49.88], [-1.35, 9.71, 48.15], [-0.8, 11.57, 46.42], [-1.34, 9.7, 43.34], [0.53, 10.24, 41.62], [-1.34, 9.7, 39.89], [0.5, 10.27, 36.84], [-0.05, 8.41, 35.12], [0.51, 10.27, 33.38], [-1.85, 7.81, 56.36], [-2.4, 5.94, 54.63], [-1.85, 7.81, 52.9], [-2.41, 5.95, 49.88], [-3.77, 7.3, 48.15], [-3.22, 9.16, 46.42], [-3.76, 7.29, 43.34], [-1.89, 7.83, 41.62], [-3.76, 7.29, 39.89], [-1.92, 7.86, 36.85], [-2.47, 6.0, 35.11], [-1.93, 7.87, 33.4]], "largest_force_eV_per_A": 0.016}, "notes_on_the_results": {"warnings": ["In r²SCAN's narrower gaps the two crystals' bands overlap, so charge that passes between them may make the offsets too small."]}, "run_times": ["structure search with the learned potential PET-MAD and D3 (228 atoms): 274 s on 16 vCPUs (AMD EPYC).", "r²SCAN+rVV10 potentials and edges of a bulk crystal in our DFT code, 2 runs (3 to 12 atoms): 5 to 9 s each on 16 vCPUs (AMD EPYC).", "HSE06 band edges of a bulk crystal in our DFT code (12 atoms): 29 s on 16 vCPUs (AMD EPYC).", "HSE06 band edges of a bulk crystal in our DFT code (3 atoms): 15 s on 16 vCPUs (Intel Xeon).", "r²SCAN+rVV10 relaxation of a slab in our DFT code, 3 runs (108 to 228 atoms): 53 to 1,629 s each on 16 vCPUs (AMD EPYC, Intel Xeon).", "r²SCAN+rVV10 single point of a slab in our DFT code (228 atoms): 411 s on 60 vCPUs (Intel Xeon).", "r²SCAN+rVV10 single point of a slab in our DFT code, 2 runs (108 to 120 atoms): 93 to 166 s each on 16 vCPUs (Intel Xeon)."]}